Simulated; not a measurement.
{"reaction": "RuH2(PF3)4 + HCl → RuHCl(PF3)4 + H2", "what": "Protolysis in the gas: the Cl of HCl takes the place of H on Ru, and that leaves with its H.", "about": "One reaction of two uncharged molecules in the gas. The first is a precursor for atomic layer or chemical vapour deposition, a fragment of one or the product of its earlier exchanges, and the other a co-reactant, etchant, by-product or radical that it may meet. Such reactions run where doses overlap, and are only analogues of those on a surface. The reaction was listed by rule, so the same pair may react faster in another way, and its molecules may never have been made. Each is taken as a monomer, though some, such as BH3 and many of Al's, dimerise. Formulas show which atoms are joined, and no multiple bonds.", "method": {"program": "PySCF 2.15.1, in Gaussian basis sets with density fitting. Elements beyond Kr have scalar-relativistic core potentials, and lighter ones no relativity.", "search": "The learned potential OrbMol-v2 searched each molecule's shapes, conformers and spins. It sought the path from random guesses with the bonds half made, and by drawing the free molecules together, and followed each saddle down on both sides. Isomers of one complex are taken to interconvert freely.", "structures": "The lowest few forms of each molecule and the lowest path's saddles were relaxed in ωB97X-D3(BJ), in def2-TZVP with def2-SVP on C and H. So were that path's intermediates, and the reactants' complex and the deepest one where the potential binds them by over 34 kJ/mol, in one whole spin. That functional also gave the harmonic vibrations (by finite differences), the dipoles, the Mayer bond orders and the Hirshfeld charges, whose free atoms are spherical, spin-restricted Hartree–Fock ones. A structure that is marked as repeated is ωB97X-V's instead, as are its vibrations.", "energies": "Single points on those structures in def2-TZVPD, with no counterpoise correction. ωB97M-V is the main method, and each molecule has the spin that is lowest in it. Open shells are unrestricted, and so is a singlet saddle, pair's complex or molecule with a partly filled d shell, where ωB97X-D3(BJ) finds that lower. Those states were tested for stability only in that functional, from which the others start. The d⁰ molecules of Cr, Ru and Os were tested too, unless a doubt says otherwise, but are taken as open shells only where all four functionals prefer that by 8 kJ/mol or more, since exact exchange favours it. Other singlet molecules are restricted and untested. r²SCAN has no exact exchange, and usually puts barriers too low. Spin–orbit coupling is left out, but for the levels of free O, OH and halogen atoms, which are from separate first-order PBE0 runs in our DFT code.", "thermal_terms": "Ideal gases at 1 bar, of rigid rotors with unscaled harmonic vibrations, each in one conformer. The entropy of modes under about 100 cm⁻¹ is damped by Grimme's formula. All the methods share these terms.", "rates": "Transition-state theory from the free reactants over each saddle, with Eckart's tunnelling. That is in series with their meeting, as hard spheres 5 Å across, and with the products' parting, by detailed balance with such a meeting (or for a single product, with its falling apart at kT/h). They're forward rates, in the limit of high pressure, with any complex in a steady state. An error of 10 kJ/mol changes one eightfold at 300 °C. The shared entropies' error can be tenfold too, and isn't in the spread."}, "known_errors": ["Against measurements on small molecules, ωB97M-V missed three of our five marks. Its reaction enthalpies are off by 7 kJ/mol on average (8%) in 27 cases with no transition metal, which passed, and by 20 (24%) in 14 with one, which missed. Its 16 rates of abstraction are off threefold on average, which passed. Its 12 other rates are off twentyfold, and their changes between like cases by 106%, which missed. The worst are its only two of transition metals: Ti(NMe2)4 with NH3 is ten million times too slow, for no known reason, and Fe(CO)4 with H2, which changes spin, 20,000 times too fast. Its 20 activation energies are off by 7 kJ/mol (42%), which missed. In that order CCSD(T), which lacks that Ti case, is off by 6%, 16%, elevenfold, eightfold and 21%. Four more cases have no calculated rate. Nearly all the rates are of silanes and germanes, and none is of Mo, W, Ru, Rh or Ir, nor of an exchange between centres, a silylation, an addition to an oxo or a transfer of O.", "In 47 random cases with a rate, most of them small, a separate search from other random starts gave one over ten times higher in 1 (2%), by 300,000 times, and over ten times lower in 2.", "DFT refines only the potential's lowest saddle for a stage, unless that fails. "], "molecules": {"RuH2(PF3)4": {"spin": "singlet", "reacting_bonds": ["Ru–H 1.63 Å, order 0.80"], "charges_e": ["Ru -0.03"], "dipole_D": 0.09, "symmetry_number": 2}, "HCl": {"spin": "singlet", "reacting_bonds": ["H–Cl 1.28 Å, order 0.99"], "dipole_D": 1.26, "symmetry_number": 1}, "RuHCl(PF3)4": {"spin": "singlet", "reacting_bonds": ["Ru–Cl 2.41 Å, order 0.81"], "charges_e": ["Ru +0.01"], "dipole_D": 2.97, "symmetry_number": 1}, "H2": {"spin": "singlet", "reacting_bonds": ["H–H 0.76 Å, order 1.00"], "dipole_D": 0.0, "symmetry_number": 2}}, "reaction_enthalpy_at_298_K_kJ_mol": {"ωB97M-V": -11.8, "PW6B95-D3(BJ)": -19.6, "PBE0-D3(BJ)": -8.0, "r²SCAN-D4": -18.3, "range": "11.6 kJ/mol, 80% of their mean size", "signs": "agree"}, "of_which_zero_point_kJ_mol": -6.3, "reaction_entropy_at_298_K_J_mol_K": -28.0, "ωB97M-V_reaction_free_energy_at_1_bar_kJ_mol": {"100 °C": -1.3, "200 °C": 1.3, "300 °C": 3.8, "400 °C": 6.1}, "paths": [{"whole_spin": "singlet", "tries": 192, "path": "The lowest found. A lower one may exist.", "stages": [{"repeated": "So it was repeated in ωB97X-V, which gave any structure and vibrations here. ", "imaginary_mode_cm-1": "177i", "enthalpy_over_the_free_reactants_at_298_K_kJ_mol": {"ωB97M-V": 173.5, "PW6B95-D3(BJ)": 149.2, "PBE0-D3(BJ)": 156.9, "r²SCAN-D4": 152.4, "range": "24.3 kJ/mol, 15% of their mean size", "signs": "agree"}, "of_which_zero_point_kJ_mol": 6.3, "entropy_at_298_K_J_mol_K": -134.5, "parting": ["Ru–H 2.51 Å, order 0.17", "H–Cl 1.29 Å, order 0.94"], "forming": ["Ru–Cl 3.07 Å, order 0.20", "H–H 1.99 Å, order 0.02"], "charge_on_the_first_reactants_atoms_e": -0.11, "structure_Å": "Ru 0.00 0.00 0.00; F 3.38 0.15 0.47; P 2.21 -0.26 -0.51; F 2.51 -1.83 -0.16; F 2.78 -0.48 -1.96; F -2.67 2.05 0.07; P -2.21 0.56 0.04; F -3.09 0.03 1.21; F -3.10 0.07 -1.14; F 1.19 1.40 2.75; P 0.43 0.15 2.22; F 1.31 -0.96 2.87; F -0.74 0.13 3.24; F 0.11 -3.01 1.08; P -0.37 -2.10 -0.08; F 0.15 -2.92 -1.28; F -1.86 -2.56 -0.13; H 2.06 1.17 -0.84; H -0.20 -0.19 -1.61; Cl 0.18 3.06 -0.12; H 1.43 3.01 -0.44"}]}], "rates": {"°C": [100, 200, 300, 400], "log10_rate_constant_cm3_per_molecule_and_s": {"ωB97M-V": [-37.7, -32.4, -28.9, -26.5], "PW6B95-D3(BJ)": [-34.3, -29.7, -26.7, -24.6], "PBE0-D3(BJ)": [-35.4, -30.6, -27.4, -25.2], "r²SCAN-D4": [-34.8, -30.1, -27.0, -24.8], "range": [3.4, 2.7, 2.2, 1.9]}, "ωB97M-V_log10_chance_per_collision": [-28.3, -23.1, -19.6, -17.2], "ωB97M-V_limited_at_300_°C_by": "a saddle", "ωB97M-V_tunnelling_factor_at_the_highest_saddle": [1.0, 1.0, 1.0, 1.0]}, "run_times": ["search over shapes, conformers and spins, with the learned potential OrbMol-v2, 4 runs (2 to 19 atoms): 10 to 88 s each on 4 vCPUs (AMD EPYC, Intel Xeon).", "ωB97X-D3(BJ) relaxations and vibrations, and single points in four functionals, in PySCF, 2 runs (19 atoms): 6,069 to 22,175 s each on 32 vCPUs (AMD EPYC, Intel Xeon).", "ωB97X-D3(BJ) relaxations and vibrations, and single points in four functionals, in PySCF, 2 runs (2 atoms): 8 s each on 4 vCPUs (AMD EPYC).", "search for a reaction's path, with the learned potential OrbMol-v2, 2 runs (21 atoms): 346 to 613 s each on 16 vCPUs (Intel Xeon).", "ωB97X-D3(BJ) saddle search and vibrations, and single points in four functionals, in PySCF (21 atoms): 5,894 s on 32 vCPUs (AMD EPYC).", "ωB97X-V saddle search and vibrations, and single points in four functionals, in PySCF (21 atoms): 8,295 s on 32 vCPUs (AMD EPYC)."]}